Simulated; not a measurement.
{"formula": "Y6Cu2C", "space_group": "P2_1/c", "property": "orbital make-up of the electronic states", "method": {"name": "r²SCAN, with Löwdin's projections of the states", "program": "our DFT code", "known_error": "In our tests on 61 crystals, our DFT code and VASP agreed within 0.05 eV on a centre and 1 point on a share nine times in ten, but another choice of orbitals often changes a share by 10 to 60% of itself, and typically moves a centre by 0.1 eV, or by 0.3 for an early metal's d and 0.7 for a metal's p."}, "notes": ["Our DFT code projects the states on free atoms' orbitals, made orthogonal by Löwdin's method, and our own script averages over energy, so counts and shares are approximate.", "A shell's centre is the mean energy of the middle 80% of its filled states, over all its element's atoms, and its marks are the means around their 10% and 90% points. Its count includes its share of the bonds, so a formally empty shell has one too.", "Energies are from the Fermi level, and states are counted down to −12 eV, or −17 for Y 4d and C 2p. A shell may have gaps between its marks, so its centre is a mean and needn't be a level. Weight in a distant band can pull a mark far out, and the centre too.", "Densities of states are of both spins, and are converged to about 5%, except beside narrow peaks and in dips. Those at the Fermi level are averaged over about 0.1 eV, so beside a steep edge they take in its tail.", "The rest of the states lies in shells that aren't named, such as most elements' outer s, or in no orbital, as between the atoms. Most metals' empty p shells aren't projected on, so their neighbours' counts and shares take in part of that weight.", "The d shell of Y is wide enough to take in part of the neighbours' states, so its weight in the filled states and at the Fermi level can be too high."], "caution": "The crystal's structure or ground state is in some doubt; see the notes after the results.", "values": {"filled_shells": {"Y 4d": {"electrons_per_atom": 2.0, "centre_eV": -1.4, "lower_mark_eV": -3.9, "upper_mark_eV": -0.2}, "Cu 3d": {"electrons_per_atom": 9.7, "centre_eV": -3.17, "lower_mark_eV": -3.3, "upper_mark_eV": -3.0}, "C 2p": {"electrons_per_atom": 3.4, "centre_eV": -2.14, "lower_mark_eV": -3.1, "upper_mark_eV": -0.8}}, "states_at_the_fermi_level_per_eV_per_atom": 1.05, "mean_states_per_eV_per_atom_in_ranges_from_the_fermi_level": {"−1.5 to 0 eV": 0.8, "−0.3 to 0 eV": 1.13, "0 to 0.3 eV": 0.72, "0 to 1.5 eV": 0.89}, "shares_at_the_fermi_level_percent": {"Y 4d": 77, "C 2p": 2, "Cu 3d": 2, "the rest": 19}, "states_at_the_fermi_level_per_eV_per_atom_of_its_element": {"Y 4d": 1.21, "Cu 3d": 0.097, "C 2p": 0.21}}, "structure": {"cell": {"a": 6.541, "b": 6.958, "c": 11.645, "beta": 123.11}, "sites": [["Y", "4e", 0.1186, 0.0301, 0.239], ["Y", "4e", 0.2461, 0.7066, 0.0605], ["Y", "4e", 0.3576, 0.1934, 0.0588], ["Cu", "4e", 0.2903, 0.0762, 0.7524], ["C", "2a", 0, 0, 0]], "relaxed_in": "r²SCAN", "starting_structure": "a guess, made by putting other elements into a known structure and scaling its cell"}, "ground_state": {"method": "r²SCAN", "program": "our DFT code", "energy_above_hull_meV_per_atom": 19, "magnetic_order": "ferromagnetic", "kind_of_order_is_decided_in_this_method": false}, "notes_on_the_results": {"notes": ["Within 1.5 eV of the Fermi level the density of states, per eV and atom and averaged over about 0.1 eV, is highest (1.26) at +1.20 eV. Within 1.5 eV of the Fermi level it is lowest (0.25) at the lower end of that range.", "The remaining notes are on the crystal's structure and ground state.", "DFT often gives a metal weak moments that the real one lacks, so this one's may not be real."]}, "run_times": {"this_property": ["Our DFT code, r²SCAN single point with density of states (18 atoms, 120 k-points, 700-point k-mesh for the density of states, spin-polarised): 4.8 min on 16 vCPUs (Intel Xeon)."]}}